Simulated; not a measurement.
{"property": "ideal shear strength", "host": "InAs", "host_structure": "zinc-blende", "load": "shear on (1 1 1) along [1 1 -2]", "series": ["Ideal strengths of zinc-blende InAs", "The ideal strength of zinc-blende crystals in shear on (1 1 1) along [1 1 -2]"], "definition": "The crystal's (1 1 1) planes, whose normal is z, are sheared evenly towards [1 1 -2], which is x, with its atoms and the other five stresses relaxed. The ideal strength is the first peak of the true stress against the engineering strain, along a path that keeps the cell's periodicity and the symmetry that the load leaves. It is an upper bound for a crystal with no defects, and real ones usually fail far below it.", "method": "r²SCAN, PBEsol and RPBE each relaxed the crystal and followed its own path, in VASP 6.6.1 (a patched build), in a cell of 2 atoms with 4,096 k-points and Gaussian smearing of 0.1 eV. All values are from plane waves to 600 eV and the PAW datasets In_d_GW and As_d. Stresses were corrected for the basis's Pulay stress. An optimiser of ours relaxed whatever the load's symmetry leaves free, until what was left should change the stress by about 1% or 0.02 GPa, though a point, even the peak, can be some 6% high where the crystal is about to give way. The highest point was then nudged, within that symmetry, and relaxed again more tightly. A fall of under 2% or 0.03 GPa isn't counted as a peak. The peak is the highest calculated point, so its strain can be off by half a step, and its stress can be about 2% low. HSE06 is a single point at r²SCAN's peak, on 125 k-points. Its stress is the slope of its energy along that path, with r²SCAN's change to the finer mesh added, so it only estimates its own peak. The runs had no spin, and at the highest stress a start from parallel moments found no lower state. r²SCAN's path was tested near its highest stress, and further back if it was unstable there. The test took the phonons by finite displacements (Phonopy), at the 16 wavevectors of a supercell of 32 atoms with 36 k-points, and long waves in every direction from the elastic constants under that stress. It misses instabilities at other wavevectors, and any that has healed by that strain. Wavevectors are in the conventional cell's reciprocal vectors. Gaps are those on the k-mesh. There is no spin–orbit coupling, zero-point motion or temperature.", "known_errors": "On the cases calculated so far, the main method missed its check against published measurements, most of them taken from abstracts or at second hand: a crystal's lowest limit in shear differed from the stress at an indenter's first pop-in by 38% (1.9 GPa) at the median of 22 crystals, and was the higher in 12, and the order was right in 83% of the pairs whose measurements differ by over 30%. In a sample of cases, a finer k-mesh with less smearing moved most peaks by under 1%, but several metals' by up to 7%. Where a curve pauses, the mesh can also decide whether that pause counts as the first peak, and so change the value severalfold. Single points in a second code, our DFT code, on the same structures gave most peak stresses within 2%, and all over 1 GPa within 6%. Where PBEsol's peak was estimated in the same way as HSE06's, as a test, it missed that functional's own by 1% at the median, but by over 10% in a few cases.", "peak_stress_GPa": {"r2SCAN": 3.81, "PBEsol": 3.14, "RPBE": 3.4, "HSE06": 4.3}, "agreement": "The methods span 1.16 GPa, or 32% of their mean size.", "strain_at_the_peak_percent": {"r2SCAN": 35.0, "PBEsol": 31.5, "RPBE": 35.0}, "how_the_path_ends": {"r2SCAN, PBEsol and RPBE": "The stress passes through a smooth peak."}, "earlier_instability": "In r²SCAN no tested phonon or long wave is clearly unstable at a strain of 31.5%, where the stress is 98% of its highest.", "peak_stress_over_modulus_under_this_load_r2SCAN": 0.168, "unstrained_crystal": {"space_group": "F-43m (216)", "conventional_cell_to_which_the_indices_refer": {"r2SCAN": {"a_ang": 6.11}, "PBEsol": {"a_ang": 6.086}, "RPBE": {"a_ang": 6.255}}, "modulus_under_this_load_from_the_elastic_constants_r2SCAN_GPa": 22.7, "the_same_from_a_parabola_through_the_path's_first_three_points_r2SCAN_GPa": 22.5, "structure_r2SCAN": {"cell_ang": [[-1.247, 2.16, 3.528], [-1.247, -2.16, 3.528], [2.494, 0.0, 3.528]], "atoms_ang": ["In 0.000 0.000 0.000", "As 0.000 0.000 2.646"]}}, "path_r2SCAN": {"columns": ["strain_percent", "stress_GPa", "energy_meV_per_atom", "volume_change_percent", "strain_along_z_percent", "the_In–As_bond_that_stretches_most_ang", "gap_eV"], "rows": ["0.0 | 0.0 | 0.0 | 0.0 | 0.0 | 2.646 | 0.0", "1.4 | 0.31 | 0.4 | 0.0 | 0.0 | 2.646 | 0.0", "3.5 | 0.74 | 2.4 | 0.0 | 0.0 | 2.647 | 0.0", "7.0 | 1.39 | 9.1 | -0.1 | 0.0 | 2.65 | 0.13", "10.5 | 1.95 | 19.8 | -0.3 | 0.0 | 2.654 | 0.16", "14.0 | 2.42 | 33.8 | -0.6 | 0.0 | 2.66 | 0.17", "17.5 | 2.8 | 50.6 | -0.9 | -0.2 | 2.667 | 0.17", "21.0 | 3.12 | 69.8 | -1.4 | -0.3 | 2.674 | 0.18", "24.5 | 3.37 | 90.8 | -1.9 | -0.5 | 2.683 | 0.18", "28.0 | 3.56 | 113.4 | -2.5 | -0.8 | 2.692 | 0.0", "31.5 | 3.72 | 137.1 | -3.2 | -1.1 | 2.703 | 0.0", "35.0 | 3.81 | 161.6 | -4.0 | -1.5 | 2.713 | 0.0", "38.5 | 3.81 | 186.5 | -5.0 | -2.0 | 2.721 | 0.0", "42.0 | 3.72 | 210.7 | -6.1 | -2.4 | 2.731 | 0.0"]}, "tests_of_stability_r2SCAN": {"columns": ["strain_percent", "lowest_phonon", "stiffness_of_the_softest_long_wave_GPa"], "rows": ["31.5 | 0.98 THz at q = (1, 0, 0) | 4.0"]}, "path_PBEsol_strain_percent_and_stress_GPa": "0.0 0.0; 1.4 0.28; 3.5 0.69; 7.0 1.29; 10.5 1.8; 14.0 2.22; 17.5 2.56; 21.0 2.81; 24.5 3.0; 28.0 3.12; 31.5 3.14; 35.0 3.06", "path_RPBE_strain_percent_and_stress_GPa": "0.0 0.0; 1.4 0.27; 3.5 0.66; 7.0 1.23; 10.5 1.73; 14.0 2.17; 17.5 2.52; 21.0 2.8; 24.5 3.02; 28.0 3.2; 31.5 3.33; 35.0 3.4; 38.5 3.39; 42.0 3.31", "at_the_highest_stress_r2SCAN": {"space_group": "Cm (8)", "stresses_xx_yy_zz_yz_xz_xy_GPa_tension_positive": [0.01, -0.01, 0.02, 0.0, 3.81, 0.0], "bonds_in_the_cell_with_their_lengths_unstrained_and_here_ang": ["2 In–As: 2.65 to 2.71", "2 In–As: 2.65 to 2.63"], "structure": {"cell_ang": [[0.079, 2.272, 3.474], [0.079, -2.272, 3.474], [3.546, 0.0, 3.474]], "atoms_ang": ["In -0.042 0.000 0.044", "As 0.968 0.000 2.562"]}}, "gaps_there_on_HSE06's_mesh_eV": {"HSE06": 0.35, "r2SCAN": 0.12}, "run_times": ["r²SCAN relaxation of the crystal, in VASP (2 atoms): 173 s on 16 vCPUs (AMD EPYC).", "r²SCAN relaxations along the path, in VASP, 4 runs (2 atoms): 1,251 to 1,443 s each on 16 vCPUs (AMD EPYC).", "r²SCAN single point at the peak, and a trial of moments, in VASP (2 atoms): 676 s on 16 vCPUs (AMD EPYC).", "HSE06 single point at the peak, in VASP (2 atoms): 1,424 s on 32 vCPUs (AMD EPYC).", "r²SCAN single point at the peak, in VASP (2 atoms): 21 s on 16 vCPUs (AMD EPYC).", "r²SCAN phonons and stiffness of the unstrained crystal, in VASP (32 atoms): 4,674 s on 32 vCPUs (AMD EPYC).", "r²SCAN phonons and stiffness of the strained crystal, in VASP (32 atoms): 15,269 s on 32 vCPUs (AMD EPYC).", "PBEsol relaxation of the crystal, in VASP (2 atoms): 38 s on 16 vCPUs (AMD EPYC).", "PBEsol relaxations along the path, in VASP, 2 runs (2 atoms): 660 to 1,295 s each on 16 vCPUs (AMD EPYC).", "RPBE relaxation of the crystal, in VASP (2 atoms): 62 s on 16 vCPUs (AMD EPYC).", "RPBE relaxations along the path, in VASP, 2 runs (2 atoms): 902 to 1,246 s each on 16 vCPUs (AMD EPYC)."]}